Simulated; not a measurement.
{"formula": "YSb3O9", "space_group": "P2_1/m", "property": "lattice thermal conductivity", "of": {"temperature_K": 300}, "method": {"name": "the phonons' Boltzmann equation with three-phonon, four-phonon and isotope scattering, and wave-like tunnelling between branches, on forces from r²SCAN", "program": "The DFT code, phono3py 4.13 and FourPhonon 1.3, with our own scripts for the force constants", "known_error": "In our test of r²SCAN near 300 K on 44 crystals that are bonded in three dimensions, it lay typically 13% above single crystals' measured values and 50% above polycrystals', and one in ten was off by a factor of 2."}, "notes": ["The conductivity is a mean over directions, for the perfect lattice as it is at 0 K, whether or not that survives to this temperature.", "The force constants were fitted to the forces in 70 randomly displaced supercells, with Born charges found by perturbation theory with r²SCAN.", "The strongest bonds set the cubic forces' share, which says little of a loosely held atom.", "The carriers' medians are weighted by the heat that each mode carries, and that of the free path needn't be the product of the other two. These medians follow whichever modes still carry the heat, so more scattering can raise them.", "Branches are counted from the lowest at each wavevector.", "The phonons' mesh has 225 wavevectors, and a listed mode's share of the heat is that of all its equivalent wavevectors together. The modes nearest Γ also stand for the longer waves that the mesh misses, so their shares, and those of the lowest frequencies, depend on the mesh.", "Tunnelling between branches is in the conductivity, and is left out of the shares of the heat and of the medians.", "The crystal is taken as perfectly ordered, and any mixing of its elements on one kind of site, as in a solid solution, would usually lower the conductivity, and greatly if their masses differ widely.", "An element's sites are numbered in the order in which the structure lists them.", "Wavevectors q are in the reciprocal axes of the conventional cell.", "The values leave out spin–orbit coupling.", "The remaining notes are on the crystal's structure and ground state.", "The gap in r²SCAN is typically 20 to 30% too narrow, by our tests."], "caution": "The crystal's structure or ground state is in some doubt; see the notes after the results.", "values": {"conductivity_W_per_m_K": 13, "conductivity_by_axis_W_per_m_K": {"a": 12, "b": 15, "c": 11}, "isotopically_pure_conductivity_W_per_m_K": 13, "conductivity_in_100_nm_grains_W_per_m_K": 7.4, "conductivity_by_axis_within_one_100_nm_grain_W_per_m_K": {"a": 6.7, "b": 9.3, "c": 6.1}, "frequency_below_which_heat_is_carried_in_100_nm_grains_cm-1": {"50%": 94, "90%": 216}, "percent_of_heat_by_the_lowest_three_branches_in_100_nm_grains": 56, "lattice_thermal_diffusivity_mm2_per_s": 5.2, "isochoric_heat_capacity_MJ_per_m3_K": 2.49, "heat_carriers": {"median_free_path_nm": 69, "median_speed_km_per_s": 3.4, "median_lifetime_ps": 17, "percent_of_heat_capacity_that_carries_half_the_heat": 0.86}, "frequency_below_which_heat_is_carried_cm-1": {"50%": 77, "90%": 167}, "percent_of_heat_by_frequency_cm-1": {"0 to 25": 3, "25 to 50": 22, "50 to 75": 22, "75 to 100": 22, "100 to 125": 10, "125 to 150": 6, "150 to 175": 5, "175 to 200": 2, "200 to 225": 1, "225 to 250": 2, "over 250": 4}, "percent_of_heat_by_branch": {"1": 24, "2": 26, "3": 23, "4": 5, "5": 2, "6": 2, "7 to 78": 19}, "modes_that_carry_the_most_heat": [{"branch": 3, "at": "q = (1/9, 0, 0)", "equivalent_wavevectors": 2, "frequency_cm-1": 46, "speed_km_per_s": 6.5, "lifetime_ps": 62, "percent_of_heat": 3.6}, {"branch": 3, "at": "q = (0, 1/5, 1/5)", "equivalent_wavevectors": 4, "frequency_cm-1": 77, "speed_km_per_s": 6.6, "lifetime_ps": 22, "percent_of_heat": 3.0}, {"branch": 3, "at": "q = (0, 1/5, 0)", "equivalent_wavevectors": 2, "frequency_cm-1": 70, "speed_km_per_s": 7.4, "lifetime_ps": 25, "percent_of_heat": 2.7}, {"branch": 3, "at": "q = (0, 0, 1/5)", "equivalent_wavevectors": 2, "frequency_cm-1": 53, "speed_km_per_s": 6.2, "lifetime_ps": 37, "percent_of_heat": 2.5}, {"branch": 3, "at": "q = (1/9, 1/5, 0)", "equivalent_wavevectors": 4, "frequency_cm-1": 78, "speed_km_per_s": 6.8, "lifetime_ps": 17, "percent_of_heat": 2.4}, {"branch": 2, "at": "q = (1/9, 1/5, 0)", "equivalent_wavevectors": 4, "frequency_cm-1": 48, "speed_km_per_s": 4.1, "lifetime_ps": 41, "percent_of_heat": 2.1}, {"branch": 2, "at": "q = (1/9, 0, 0)", "equivalent_wavevectors": 2, "frequency_cm-1": 30, "speed_km_per_s": 4.4, "lifetime_ps": 78, "percent_of_heat": 2.1}, {"branch": 1, "at": "q = (0, 0, 1/5)", "equivalent_wavevectors": 2, "frequency_cm-1": 24, "speed_km_per_s": 2.9, "lifetime_ps": 140, "percent_of_heat": 2.1}], "heat_capacity_weighted_anharmonic_linewidth_percent_of_frequency": 1.1, "cubic_forces_at_classical_thermal_displacements_percent_of_harmonic": 13, "four_phonon_percent_of_heat_carrying_phonons_scattering": 3, "tunnelling_percent_of_conductivity": 3}, "structure": {"cell": {"a": 5.32, "b": 7.409, "c": 8.081, "beta": 93.74}, "sites": [["Y", "2e", 0.0338, 0.25, 0.4347], ["Sb", "2a", 0, 0, 0], ["Sb", "4f", 0.4701, 0.0052, 0.6981], ["O", "2e", 0.1157, 0.25, 0.9844], ["O", "2e", 0.3375, 0.25, 0.6557], ["O", "2e", 0.4099, 0.25, 0.3097], ["O", "4f", 0.1444, 0.5615, 0.7797], ["O", "4f", 0.2632, 0.5408, 0.4719], ["O", "4f", 0.3227, 0.5661, 0.1135]], "relaxed_in": "r²SCAN", "starting_structure": "a guess, made by putting other elements into another crystal's structure, and relaxing or resizing it with learned potentials"}, "ground_state": {"method": "r²SCAN", "program": "dft", "energy_above_hull_meV_per_atom": 0, "magnetic_order": "none"}, "notes_on_the_results": {"notes": ["The conductivity would be 3% higher without four-phonon scattering, and unchanged in the relaxation-time approximation.", "Our own correction for the longest sound waves, which phono3py's mesh samples poorly, gives 16% of the conductivity.", "The grains' walls are taken to scatter every phonon. The conductivity in grains includes 0.43 W/(m K) of tunnelling, which was calculated again with the walls' scattering added to the modes' widths. The values by axis within one grain include tunnelling.", "Tunnelling isn't calculated again for the mean values without four-phonon scattering and with one isotope of each element, but is held at 0.42 W/(m K).", "By the fitted force constants, the lowest optical mode at Γ is 79 cm⁻¹, with 65% of its kinetic energy on Sb (35% on Sb2 and 30% on Sb1) and 31% on O (23% on O6); and the lowest mode of the waves that double the cell, at q = (0, 0, 1/2), is 52 cm⁻¹, moving the atoms mostly along b, with 61% of its kinetic energy on Sb (61% on Sb2), 20% on O and 19% on Y. A mode can be low because its atoms are heavy, so these shares needn't show which atom is held most loosely.", "A separate calculation of its harmonic spectrum, by frozen waves, found no imaginary mode at its own wavevectors.", "The remaining notes are on the crystal's structure and ground state.", "Learned potentials relaxed some other structures of this formula and put them higher, and DFT didn't calculate them, so one may still be lower."]}, "run_times": {"this_property": ["Drawing of randomly displaced supercells: 3 s on 4 vCPUs (AMD EPYC).", "r²SCAN single point, 74 runs: from 6 s (78 atoms, 4 k-points) to 56 s (130 atoms, 2×2×2 k-mesh) on 16 vCPUs, summing to 18 min.", "r²SCAN DFPT permittivity and Born charges with their ground state (26 atoms, 54 k-points, further k-points of its own for the field's response): 43 s on 16 vCPUs (Intel Xeon).", "phono3py and FourPhonon, phonon Boltzmann transport with three-phonon scattering and randomly sampled four-phonon processes, after a fit of force constants to given forces (26 atoms, 225 three-phonon q-points): 9.3 min on 16 vCPUs (AMD EPYC).", "Together these used 7.5 vCPU-hours."]}}